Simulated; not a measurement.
{"material": "amorphous Si₉₂Sc₈ oxide", "family": "silicate, aluminate and oxynitride glasses", "design": {"Al": 0, "Mg": 0, "Sr": 0, "La": 0, "Y": 0, "Sc": 8, "Ta": 0, "Ti": 0, "nitrogen": 0}, "nominal_atomic_percent": {"Si": 31.08, "Sc": 2.7, "O": 66.22}, "method": "One small cell of this glass, which a learned potential quenched from the melt. r²SCAN in the DFT code relaxed the atoms without spin, in a cell whose volume the potential had set, and HSE06 was run on the result. A gap lies between a cell's highest filled and lowest empty levels at Γ, so tail and defect states count. The formation energy is from the elements' crystals and O₂ and N₂ molecules, with no correction. The quench is many orders of magnitude faster than any real melt's, and the glass has no hydrogen or pores, so a deposited film may be denser or lighter. This composition may crystallise or unmix when it is really melted.", "check_against_measurements": "None of these values has been checked against measurements.", "atoms_in_the_cell": {"O": 53, "Sc": 2, "Si": 25}, "shows_crystalline_order": false, "formation_energy_ev_per_atom": -2.974, "r2scan_gap_ev": 4.54, "hse06_gap_ev": 5.803, "relaxation": {"converged": true, "steps": 5, "energy_change_ev": -0.074, "largest_force_left_ev_per_angstrom": 0.037}, "structure_from_the_learned_potential": {"cubic_cell_side_angstrom": 10.649, "positions_angstrom": {"O": [[7.226, 0.154, 8.808], [4.854, 4.788, 2.079], [1.137, 2.147, 7.542], [0.106, 2.926, 0.555], [5.499, 6.981, 0.896], [6.121, 9.312, 4.126], [8.462, 8.683, 7.899], [8.294, 2.593, 10.324], [4.509, 3.247, 4.077], [9.89, 3.85, 4.575], [4.065, 5.207, 10.324], [0.586, 8.868, 0.728], [4.113, 10.132, 2.656], [2.645, 3.939, 8.707], [1.374, 5.188, 0.03], [0.371, 0.807, 5.28], [10.295, 10.597, 7.671], [9.44, 9.681, 2.454], [1.736, 9.74, 3.333], [5.562, 4.977, 6.99], [3.037, 1.191, 4.316], [2.478, 6.661, 8.862], [7.589, 3.859, 5.933], [8.193, 1.744, 4.536], [2.781, 9.207, 8.258], [1.802, 3.448, 3.847], [2.516, 0.239, 10.411], [8.805, 1.95, 2.096], [9.308, 4.997, 10.566], [6.38, 8.446, 9.523], [7.601, 4.292, 8.497], [6.38, 0.938, 2.772], [9.411, 2.28, 6.753], [0.317, 8.146, 8.182], [6.666, 4.708, 0.196], [8.653, 9.088, 10.509], [1.969, 7.446, 6.413], [6.227, 9.396, 1.381], [3.547, 5.742, 5.461], [9.999, 0.508, 0.293], [4.053, 8.987, 10.559], [5.867, 5.535, 4.405], [3.763, 9.451, 5.193], [6.121, 2.246, 7.509], [3.123, 3.004, 6.192], [4.627, 0.398, 8.754], [5.863, 10.281, 6.585], [9.964, 8.82, 5.706], [1.063, 5.871, 4.419], [5.428, 7.579, 6.066], [6.911, 3.496, 3.052], [1.342, 4.81, 6.713], [0.047, 4.858, 2.275]], "Sc": [[10.445, 9.916, 4.153], [2.273, 9.627, 1.212]], "Si": [[5.121, 5.989, 5.778], [0.048, 4.541, 0.684], [9.811, 9.633, 0.875], [9.458, 1.962, 0.627], [2.617, 5.256, 9.649], [5.573, 8.432, 0.255], [5.544, 4.28, 3.429], [3.487, 10.125, 9.401], [1.978, 5.983, 5.753], [1.886, 7.875, 7.974], [3.111, 10.292, 3.991], [5.981, 0.647, 7.876], [5.335, 9.129, 5.559], [0.018, 1.244, 6.781], [3.08, 2.759, 4.598], [2.042, 3.448, 7.31], [0.517, 4.471, 3.774], [7.742, 9.297, 9.195], [5.785, 10.101, 2.749], [8.822, 2.967, 5.431], [5.295, 5.4, 0.671], [6.673, 3.793, 7.268], [7.973, 4.172, 10.054], [7.546, 2.017, 3.076], [9.927, 9.044, 7.29]]}}, "structure_relaxed_by_dft": {"cubic_cell_side_angstrom": 10.649, "positions_angstrom": {"O": [[7.243, 0.151, 8.802], [4.841, 4.794, 2.081], [1.125, 2.127, 7.549], [0.101, 2.935, 0.544], [5.483, 6.975, 0.887], [6.131, 9.297, 4.137], [8.461, 8.676, 7.889], [8.292, 2.61, 10.297], [4.518, 3.251, 4.088], [9.92, 3.858, 4.598], [4.043, 5.201, 10.326], [0.606, 8.909, 0.732], [4.133, 10.151, 2.668], [2.622, 3.915, 8.72], [1.358, 5.19, 0.043], [0.325, 0.797, 5.276], [10.269, 10.6, 7.685], [9.454, 9.722, 2.447], [1.753, 9.753, 3.32], [5.542, 4.946, 6.968], [3.035, 1.199, 4.329], [2.456, 6.647, 8.87], [7.593, 3.875, 5.918], [8.211, 1.772, 4.52], [2.795, 9.19, 8.248], [1.812, 3.48, 3.893], [2.502, 0.232, 10.386], [8.804, 1.967, 2.067], [9.292, 5.004, 10.591], [6.392, 8.453, 9.524], [7.59, 4.316, 8.489], [6.416, 0.914, 2.773], [9.396, 2.284, 6.758], [0.319, 8.17, 8.231], [6.654, 4.706, 0.19], [8.667, 9.092, 10.515], [1.952, 7.436, 6.432], [6.222, 9.373, 1.389], [3.536, 5.726, 5.459], [9.996, 0.52, 0.252], [4.056, 8.987, 10.544], [5.862, 5.54, 4.39], [3.763, 9.455, 5.192], [6.145, 2.238, 7.499], [3.135, 2.981, 6.221], [4.628, 0.403, 8.744], [5.868, 10.255, 6.595], [10.01, 8.801, 5.726], [1.057, 5.91, 4.42], [5.409, 7.565, 6.064], [6.902, 3.491, 3.026], [1.344, 4.786, 6.696], [0.055, 4.855, 2.286]], "Sc": [[10.465, 9.886, 4.168], [2.294, 9.628, 1.205]], "Si": [[5.112, 5.972, 5.764], [0.035, 4.541, 0.695], [9.821, 9.663, 0.877], [9.454, 1.97, 0.59], [2.591, 5.235, 9.649], [5.569, 8.428, 0.251], [5.551, 4.278, 3.422], [3.483, 10.122, 9.384], [1.965, 5.978, 5.762], [1.877, 7.871, 7.989], [3.118, 10.309, 3.986], [5.994, 0.641, 7.876], [5.326, 9.118, 5.56], [10.644, 1.237, 6.787], [3.084, 2.771, 4.622], [2.03, 3.43, 7.31], [0.527, 4.496, 3.791], [7.758, 9.29, 9.197], [5.796, 10.087, 2.76], [8.838, 2.976, 5.425], [5.281, 5.392, 0.665], [6.684, 3.795, 7.252], [7.969, 4.184, 10.051], [7.561, 2.015, 3.063], [9.936, 9.041, 7.307]]}}, "run_times": ["a learned potential's quench at 7 K/ps in LAMMPS, 4 melts to a run, 4 runs (400 to 402 atoms): 3,838 to 4,207 s each on 4 vCPUs (AMD EPYC).", "a learned potential's quench of 6 small cells in LAMMPS (80 atoms): 182 s on 4 vCPUs (AMD EPYC).", "r²SCAN relaxation, 6 runs (80 atoms): 24 to 54 s each on 16 vCPUs (AMD EPYC, Intel Xeon).", "r²SCAN single point, 6 runs (80 atoms): 5 to 13 s each on 16 vCPUs (AMD EPYC, Intel Xeon).", "HSE06 single point, 6 runs (80 atoms): 11 to 41 s each on 16 vCPUs (AMD EPYC, Intel Xeon)."]}